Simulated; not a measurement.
{"material": "R-3m TlBiS₂(0001) on F-43m CdS(111)A", "family": "junctions of semiconductors and insulators", "design": {"substrate": "CdS F-43m", "film": "TlBiS2", "fit": 1}, "method": "One abrupt interface between two stoichiometric slabs in vacuum, at 0 K, with the film strained to the substrate. Indices are on the axes of each space group's standard setting. Each crystal was relaxed beforehand in r²SCAN+rVV10 in VASP. The learned potential PET-MAD ranked its faces and endings, and with D3 chose the arrangement, and but for magnetic metals and some other magnets set the film's thinning and inner displacements and each slab's far face, which DFT holds as they are. r²SCAN+rVV10 in our DFT code (PAW, 480 eV, dipole correction) relaxed up to 6 Å on each side of the interface, and the same atoms of each slab alone, for up to three pairs of endings. The values are those of the pair with the highest work of separation less the cost of its two cuts, which is the potential's less what the bare slabs gain in DFT. Band edges are those of the unstrained bulk crystals in HSE06, plus any spin–orbit shift, lined up by the atoms' potentials in each slab's middle, and followed to the interface along any field there. The spin–orbit shifts of TlBiS₂ are HSE06's own, on that build. They're how far the whole zone's edges move, against the mean potential, when the coupling is turned on. The spin–orbit shifts of CdS are from r²SCAN in VASP.", "check_against_measurements": {"summary": "The valence offsets were compared with published measurements on 103 pairs, whatever face was measured, and the conduction offsets on 40, many of them derived from measured gaps. They were 0.91 and 0.93 eV off (root mean square). Half of the valence offsets were within 0.38 eV, but 19 missed by over 1 eV, and the worst by 3.9 eV. Sorted afterwards, those with a face that is said to be made neutral by a partly filled plane, or with a warning of a field, did no better than predicting no change, and those with a gap of over 6 eV were about 1.2 eV off. The work and the dipole are unchecked. About a fifth of the library was added after this comparison: most of its magnets, ordered alloys and semimetals, every crystal of over 24 atoms, and those with Pr, Nd or a noble gas.", "properties": {"valence offset": {"bar": "missed, with a mean error in a change of 0.92 eV, against a bar of 0.35 and 1.76 for predicting no change", "least_change_taken_as_resolved": "0.95 eV"}, "conduction offset": {"bar": "missed, with a mean error in a change of 0.70 eV, against a bar of 0.35 and 1.42 for predicting no change", "least_change_taken_as_resolved": "0.95 eV"}}}, "known_limit": "Our DFT code often warns that a k-mesh, which is shifted off Γ, lacks the crystal's symmetry. For 107 bulk crystals with that warning, the HSE06 gaps were within 0.1 eV of VASP's. Its effect on the slabs is untested.", "warnings": ["Nothing tests how far the two crystals would react in time, or whether this interface could be grown. Other faces, endings or oxygen contents can give very different values."], "caution": "Some of these results are doubtful; see the notes after them.", "substrate": {"formula": "CdS", "space_group": "F-43m", "lattice_lengths_A": [5.862, 5.862, 5.862], "face": "(111)A", "cells_in_the_ending": 4, "outer_planes_before_relaxing": "Cd₃, S₄ at 0.8 Å", "on_the_relaxed_bare_face": "each element's outermost atom lies at a depth of 0.0 Å for Cd and 0.1 Å for S", "hse06_gap_eV": 2.11, "r2scan_rvv10_gap_without_spin_orbit_coupling_eV": 1.5, "spin_orbit_coupling_included": true, "bare_ionisation_energy_eV": 5.9, "bare_electron_affinity_eV": 3.79}, "film": {"formula": "TlBiS2", "space_group": "R-3m", "lattice_lengths_A": [4.101, 4.101, 22.053], "face": "(0001)", "cells_in_the_ending": 2, "outer_planes_before_relaxing": "Tl, S₂ at 2.1 Å", "on_the_relaxed_bare_face": "each element's outermost atom lies at a depth of 0.0 Å for Tl, 1.8 Å for S and 3.3 Å for Bi", "note": "The lattice lengths are the unstrained crystal's, and the bare levels the strained film's.", "hse06_gap_eV": 0.23, "r2scan_rvv10_gap_without_spin_orbit_coupling_eV": 0.58, "spin_orbit_coupling_included": true, "bare_ionisation_energy_eV": 4.29, "bare_electron_affinity_eV": 4.06}, "fit": "4 cells of TlBiS₂(0001) on 4 of CdS(111)A, with [11-20] along [10-1], in 59.5 Å² and 104 atoms; the film is strained by +1.1% and +1.1% in the plane and −1.1% along its normal", "values": {"valence_offset_eV": 1.01, "conduction_offset_eV": -0.87, "work_of_separation_J_per_m2": 0.41, "shortest_distance_across_A": 2.68, "interface_dipole_eV": -0.6, "alignment": "straddling (type I), with the lower conduction edge in TlBiS₂ and the higher valence edge in TlBiS₂"}, "standard_errors": {}, "definitions": {"valence_offset_eV": "The film's valence edge less the substrate's.", "conduction_offset_eV": "The film's conduction edge less the substrate's.", "work_of_separation_J_per_m2": "The energy to part the interface into two relaxed slabs, with the film still strained.", "shortest_distance_across_A": "The shortest distance between an atom of the substrate and one of the film.", "interface_dipole_eV": "How far joining raises the film's levels against the substrate's, from where a common vacuum level puts them."}, "search": ["the learned potential PET-MAD, with D3's dispersion, relaxed 32 placings of 2 pairs of endings, and has a work of separation of 0.43 J/m² for this one", "CdS(111)A is made neutral by a partly filled outer plane, and ends, before relaxing and in 4 cells of its face, in Cd₃, S₄ at 0.8 Å", "TlBiS₂(0001) is made neutral by a partly filled outer plane, and ends, before relaxing and in 2 cells of its face, in Tl, S₂ at 2.1 Å"], "other_endings": ["in the same DFT with CdS ending in S, Cd₄ at 2.5 Å, which ranks 0.19 J/m² behind: valence offset +1.46 eV, conduction offset −0.42 eV, dipole −0.88 eV and work of separation 0.32 J/m², with a bare ionisation energy of 6.63 eV for CdS and Tl–Cd nearest across (its joined cell's furthest atom, of S, moved 2.60 Å; less sure, for a rearranged joined cell and a rearranged bare slab)"], "bonding": "shortest distance across 2.68 Å (S–Cd, the film's atom first); contacts within 1.17 times their covalent radii and 0.7 Å of both atoms' shortest: S–Cd 3.4 per nm² at 2.68 Å, Tl–S 3.4 per nm² at 2.91 Å, Tl–Cd 6.7 per nm² at 3.18–3.26 Å", "structure": {"cell_A": [[8.29, 0.0, 0.0], [-4.145, 7.179, 0.0], [0.0, 0.0, 57.6]], "symbols": "Cd S S S S Cd Cd Cd Cd S S S S Cd Cd Cd Cd S S S S Cd Cd Cd Cd S S S S Cd Cd Cd Cd S S S S Cd Cd Cd Cd S S S S Cd Cd Cd Cd S S S S Cd Cd Cd Tl S S Bi Bi S S Tl Tl S S Bi Bi S S Tl Tl S S Bi Bi S S Tl Tl S S Bi Bi S S Tl Tl S S Bi Bi S S Tl Tl S S Bi Bi S S Tl", "substrate_atoms": 56, "positions_from_the_learned_potential_A": [[2.06, 1.18, 6.58], [2.07, 5.98, 7.39], [4.05, 2.34, 7.55], [-2.07, 6.07, 7.57], [0.08, 2.34, 7.56], [3.97, 7.08, 8.51], [6.21, 3.58, 8.2], [0.17, 7.08, 8.51], [2.07, 3.78, 8.5], [4.14, 7.18, 11.02], [6.22, 3.59, 10.81], [0.0, 7.18, 11.01], [2.07, 3.59, 11.01], [2.07, 1.2, 11.79], [-0.0, 4.79, 11.79], [6.22, 1.2, 11.79], [4.15, 4.79, 11.79], [2.07, 1.2, 14.33], [-0.0, 4.79, 14.33], [6.22, 1.2, 14.33], [4.15, 4.79, 14.33], [4.15, 2.39, 15.18], [2.07, 5.98, 15.18], [-0.0, 2.39, 15.18], [-2.07, 5.98, 15.18], [4.15, 2.39, 17.71], [2.07, 5.98, 17.71], [-0.0, 2.39, 17.71], [-2.07, 5.98, 17.71], [-2.07, 3.59, 18.56], [-0.0, 0.0, 18.56], [2.07, 3.59, 18.56], [4.15, 0.0, 18.56], [-2.07, 3.59, 21.1], [-0.0, 0.0, 21.1], [2.07, 3.59, 21.1], [4.15, 0.0, 21.1], [0.0, 4.79, 21.94], [2.07, 1.2, 21.94], [4.15, 4.79, 21.94], [6.22, 1.2, 21.94], [0.01, 4.77, 24.48], [2.07, 1.22, 24.5], [4.15, 4.73, 24.45], [6.25, 1.22, 24.5], [2.11, 5.97, 25.2], [4.16, 2.38, 25.35], [-2.1, 5.97, 25.21], [0.01, 2.39, 25.47], [2.3, 6.03, 27.75], [4.17, 2.36, 27.92], [-2.26, 6.02, 27.75], [0.03, 2.54, 27.98], [-2.05, 3.76, 28.75], [0.02, 6.9, 27.85], [2.11, 3.77, 28.75], [6.26, 0.91, 51.02], [2.11, 5.85, 49.13], [4.18, 2.08, 49.19], [6.25, 3.36, 47.61], [0.03, 6.95, 47.62], [6.25, 1.07, 46.05], [0.03, 4.48, 46.09], [4.18, 2.17, 43.97], [2.11, 5.76, 43.97], [0.03, 6.96, 41.89], [6.25, 3.37, 41.89], [0.03, 4.57, 40.34], [6.25, 0.98, 40.34], [4.18, 2.17, 38.79], [2.1, 5.76, 38.79], [6.25, 3.37, 36.7], [0.04, 6.96, 36.7], [6.25, 1.08, 34.57], [4.17, 4.48, 34.64], [2.06, 5.7, 33.09], [4.17, 2.21, 32.97], [6.22, 3.51, 31.43], [0.03, 6.87, 31.55], [6.5, 0.79, 29.87], [2.11, 0.91, 51.02], [-2.04, 5.85, 49.13], [0.03, 2.08, 49.19], [2.1, 3.36, 47.61], [4.18, 6.95, 47.62], [2.11, 1.07, 46.05], [4.18, 4.48, 46.09], [0.04, 2.17, 43.97], [-2.04, 5.76, 43.97], [4.18, 6.96, 41.89], [2.11, 3.37, 41.89], [4.18, 4.57, 40.34], [2.11, 0.98, 40.34], [0.03, 2.17, 38.79], [-2.04, 5.76, 38.79], [2.11, 3.37, 36.7], [4.18, 6.96, 36.7], [2.1, 1.08, 34.57], [0.03, 4.47, 34.67], [-2.01, 5.7, 33.09], [0.03, 2.16, 33.11], [2.12, 3.52, 31.43], [4.17, 6.81, 31.73], [1.84, 0.8, 29.87]], "relaxed_positions_A": [[2.06, 1.18, 6.58], [2.07, 5.98, 7.39], [4.05, 2.34, 7.55], [-2.07, 6.07, 7.57], [0.08, 2.34, 7.56], [3.97, 7.08, 8.51], [6.21, 3.58, 8.2], [0.17, 7.08, 8.51], [2.07, 3.78, 8.5], [4.14, 7.18, 11.02], [6.22, 3.59, 10.81], [0.0, 7.18, 11.01], [2.07, 3.59, 11.01], [2.07, 1.2, 11.79], [0.0, 4.79, 11.79], [6.22, 1.2, 11.79], [4.15, 4.79, 11.79], [2.07, 1.2, 14.33], [0.0, 4.79, 14.33], [6.22, 1.2, 14.33], [4.15, 4.79, 14.33], [4.15, 2.39, 15.18], [2.07, 5.98, 15.18], [0.0, 2.39, 15.18], [-2.07, 5.98, 15.18], [4.15, 2.39, 17.71], [2.07, 5.98, 17.71], [0.0, 2.39, 17.71], [-2.07, 5.98, 17.71], [-2.07, 3.59, 18.56], [0.0, 0.0, 18.56], [2.07, 3.59, 18.56], [4.15, 0.0, 18.56], [-2.07, 3.59, 21.1], [0.0, 0.0, 21.1], [2.07, 3.59, 21.1], [4.15, 0.0, 21.1], [0.0, 4.79, 21.94], [2.07, 1.2, 21.94], [4.15, 4.79, 21.94], [6.22, 1.2, 21.94], [0.01, 4.76, 24.47], [2.06, 1.22, 24.49], [4.15, 4.73, 24.44], [6.24, 1.22, 24.49], [2.11, 5.96, 25.21], [4.16, 2.38, 25.37], [-2.09, 5.96, 25.21], [0.01, 2.39, 25.47], [2.29, 6.03, 27.74], [4.16, 2.37, 27.92], [-2.27, 6.03, 27.74], [0.02, 2.55, 27.98], [-2.06, 3.77, 28.76], [0.01, 6.9, 27.9], [2.1, 3.77, 28.76], [6.26, 0.9, 51.04], [2.11, 5.84, 49.15], [4.18, 2.07, 49.21], [6.25, 3.35, 47.63], [0.04, 6.94, 47.64], [6.25, 1.06, 46.06], [0.04, 4.47, 46.1], [4.18, 2.16, 43.99], [2.11, 5.75, 43.99], [0.04, 6.95, 41.9], [6.25, 3.36, 41.9], [0.04, 4.56, 40.36], [6.25, 0.97, 40.36], [4.18, 2.16, 38.81], [2.11, 5.75, 38.81], [6.26, 3.36, 36.72], [0.04, 6.95, 36.72], [6.25, 1.08, 34.56], [4.16, 4.47, 34.64], [2.06, 5.7, 33.11], [4.17, 2.22, 32.96], [6.23, 3.53, 31.43], [0.02, 6.86, 31.54], [6.5, 0.81, 29.89], [2.11, 0.9, 51.04], [-2.04, 5.84, 49.15], [0.04, 2.07, 49.21], [2.11, 3.35, 47.63], [4.18, 6.94, 47.64], [2.11, 1.06, 46.06], [4.18, 4.47, 46.1], [0.04, 2.16, 43.99], [-2.03, 5.75, 43.99], [4.18, 6.95, 41.9], [2.11, 3.36, 41.9], [4.18, 4.56, 40.36], [2.11, 0.97, 40.36], [0.03, 2.16, 38.81], [-2.04, 5.75, 38.81], [2.11, 3.36, 36.72], [4.18, 6.95, 36.72], [2.11, 1.08, 34.56], [0.02, 4.46, 34.69], [-2.0, 5.69, 33.1], [0.03, 2.16, 33.11], [2.12, 3.53, 31.43], [4.17, 6.79, 31.74], [1.83, 0.81, 29.89]], "largest_force_eV_per_A": 0.034}, "notes_on_the_results": {"warnings": ["CdS's bare levels, and so the dipole, are those of its partly filled plane, and may be far from a real surface's. So may the line-up, where the crystals hardly bond.", "TlBiS₂'s bare levels, and so the dipole, are those of its partly filled plane, and may be far from a real surface's. So may the line-up, where the crystals hardly bond.", "Spin–orbit coupling may close or invert TlBiS₂'s gap, so its edges may be out by a few tenths of an eV.", "The comparison with measurements had no search of the whole zone, and took every spin–orbit shift from r²SCAN, so it doesn't test how the edges of TlBiS₂ are found here."]}, "run_times": ["structure search with the learned potential PET-MAD and D3 (104 atoms): 246 s on 16 vCPUs (Intel Xeon).", "r²SCAN+rVV10 potentials and edges of a bulk crystal in our DFT code, 2 runs (2 to 4 atoms): 7 to 13 s each on 16 vCPUs (Intel Xeon).", "HSE06 band edges of a bulk crystal in our DFT code, 2 runs (2 to 4 atoms): 7 to 9 s each on 16 vCPUs (Intel Xeon).", "r²SCAN+rVV10 relaxation of a slab in our DFT code, 5 runs (48 to 104 atoms): 34 to 216 s each on 16 vCPUs (AMD EPYC, Intel Xeon).", "r²SCAN+rVV10 single point of a slab in our DFT code, 5 runs (48 to 104 atoms): 40 to 339 s each on 16 vCPUs (Intel Xeon).", "HSE06 band edges of CdS, at listed points and over the zone, in our DFT code (2 atoms): 10 s on 16 vCPUs (AMD EPYC).", "HSE06 band edges of TlBiS₂, at listed points and over the zone, in our DFT code (4 atoms): 13 s on 16 vCPUs (AMD EPYC).", "HSE06 band edges of TlBiS₂ over the zone, without and with spin–orbit coupling, each started from r²SCAN, in our DFT code (4 atoms): 46 s on 16 vCPUs (Intel Xeon)."]}